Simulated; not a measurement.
{"material": "Fd-3m C(100) on R-3 CaPdF₆(10-11)", "family": "junctions of semiconductors and insulators", "design": {"substrate": "CaPdF6", "film": "C", "fit": 1}, "method": "One abrupt interface between two stoichiometric slabs in vacuum, at 0 K, with the film strained to the substrate. Indices are on the axes of each space group's standard setting. Each crystal was relaxed beforehand in r²SCAN+rVV10 in VASP. The learned potential PET-MAD ranked its faces and endings, and with D3 chose the arrangement, and but for magnetic metals and some other magnets set the film's thinning and inner displacements and each slab's far face, which DFT holds as they are. r²SCAN+rVV10 in our DFT code (PAW, 480 eV, dipole correction) relaxed up to 6 Å on each side of the interface, and the same atoms of each slab alone, for up to three pairs of endings. The values are those of the pair with the highest work of separation less the cost of its two cuts, which is the potential's less what the bare slabs gain in DFT. Band edges are those of the unstrained bulk crystals in HSE06, plus any spin–orbit shift from r²SCAN in VASP, lined up by the atoms' potentials in each slab's middle, and followed to the interface along any field there.", "check_against_measurements": {"summary": "The valence offsets were compared with published measurements on 103 pairs, whatever face was measured, and the conduction offsets on 40, many of them derived from measured gaps. They were 0.91 and 0.93 eV off (root mean square). Half of the valence offsets were within 0.38 eV, but 19 missed by over 1 eV, and the worst by 3.9 eV. Sorted afterwards, those with a face that is said to be made neutral by a partly filled plane, or with a warning of a field, did no better than predicting no change, and those with a gap of over 6 eV were about 1.2 eV off. The work and the dipole are unchecked. About a fifth of the library was added after this comparison: most of its magnets, ordered alloys and semimetals, every crystal of over 24 atoms, and those with Pr, Nd or a noble gas.", "properties": {"valence offset": {"bar": "missed, with a mean error in a change of 0.92 eV, against a bar of 0.35 and 1.76 for predicting no change", "least_change_taken_as_resolved": "0.95 eV"}, "conduction offset": {"bar": "missed, with a mean error in a change of 0.70 eV, against a bar of 0.35 and 1.42 for predicting no change", "least_change_taken_as_resolved": "0.95 eV"}}}, "known_limit": "Our DFT code often warns that a k-mesh, which is shifted off Γ, lacks the crystal's symmetry. For 107 bulk crystals with that warning, the HSE06 gaps were within 0.1 eV of VASP's. Its effect on the slabs is untested.", "warnings": ["Nothing tests how far the two crystals would react in time, or whether this interface could be grown. Other faces, endings or oxygen contents can give very different values."], "caution": "Some of these results are doubtful; see the notes after them.", "substrate": {"formula": "CaPdF6", "space_group": "R-3", "lattice_lengths_A": [5.058, 5.058, 14.7], "face": "(10-11)", "cells_in_the_ending": 2, "outer_planes_before_relaxing": "Ca, F₂ at 0.4 Å, F₂ at 1.2 Å, Pd₂F₂ at 2.0 Å", "on_the_relaxed_bare_face": "each element's outermost atom lies at a depth of 0.0 Å for F, 0.9 Å for Ca and 1.5 Å for Pd", "hse06_gap_eV": 4.43, "r2scan_rvv10_gap_without_spin_orbit_coupling_eV": 2.65, "spin_orbit_coupling_included": true, "bare_ionisation_energy_eV": 9.73, "bare_electron_affinity_eV": 5.3}, "film": {"formula": "C", "space_group": "Fd-3m", "lattice_lengths_A": [3.559, 3.559, 3.559], "face": "(100)", "cells_in_the_ending": 1, "outer_planes_before_relaxing": "C, C at 0.9 Å, C at 1.8 Å, C at 2.7 Å", "note": "The lattice lengths are the unstrained crystal's, and the bare levels the strained film's.", "hse06_gap_eV": 5.3, "r2scan_rvv10_gap_without_spin_orbit_coupling_eV": 4.34, "spin_orbit_coupling_included": false, "bare_ionisation_energy_eV": 6.5, "bare_electron_affinity_eV": 1.2}, "fit": "8 cells of C(100) on 2 of CaPdF₆(10-11), with [01-3] along [01-1-1], in 51.7 Å² and 224 atoms; the film is strained by +1.6% and +0.5% in the plane and −0.2% along its normal", "values": {"valence_offset_eV": 2.4, "conduction_offset_eV": 3.27, "work_of_separation_J_per_m2": 1.67, "shortest_distance_across_A": 1.35, "interface_dipole_eV": -0.83, "alignment": "staggered (type II), with the lower conduction edge in CaPdF₆ and the higher valence edge in C"}, "standard_errors": {}, "definitions": {"valence_offset_eV": "The film's valence edge less the substrate's.", "conduction_offset_eV": "The film's conduction edge less the substrate's.", "work_of_separation_J_per_m2": "The energy to part the interface into two relaxed slabs, with the film still strained.", "shortest_distance_across_A": "The shortest distance between an atom of the substrate and one of the film.", "interface_dipole_eV": "How far joining raises the film's levels against the substrate's, from where a common vacuum level puts them."}, "search": ["the learned potential PET-MAD, with D3's dispersion, relaxed 32 placings, and has a work of separation of 0.44 J/m² for this one", "CaPdF₆(10-11) is made neutral by a partly filled outer plane, and ends, before relaxing and in 2 cells of its face, in Ca, F₂ at 0.4 Å, F₂ at 1.2 Å, Pd₂F₂ at 2.0 Å", "C ends, before relaxing and in one cell of its face, in C, C at 0.9 Å, C at 1.8 Å, C at 2.7 Å", "the far face of C, away from the interface, is capped with hydrogen, which the count of atoms includes"], "other_endings": [], "bonding": "shortest distance across 1.35 Å (C–F, the film's atom first); contacts within 1.17 times their covalent radii and 0.7 Å of both atoms' shortest: C–F 5.8 per nm² at 1.35–1.40 Å", "structure": {"cell_A": [[-2.529, 5.113, 0.0], [-7.587, -5.113, 0.0], [0.0, 0.0, 50.4]], "symbols": "Ca F F F F F F Pd Pd F F F F F F Ca Ca F F F F F F Pd Pd F F F F F F Ca Ca F F F F F F Pd Pd F F F F F F Ca Ca F F F F F F Pd Pd F F F F F F Ca Ca F F F F F F Pd Pd F F F F F F Ca C C C C C C C C C C C C C C C C H H C C C C C C C C C C C C C C C C H H C C C C C C C C C C C C C C C C H H C C C C C C C C C C C C C C C C H H C C C C C C C C C C C C C C C C H H C C C C C C C C C C C C C C C C H H C C C C C C C C C C C C C C C C H H C C C C C C C C C C C C C C C C H H", "substrate_atoms": 80, "positions_from_the_learned_potential_A": [[-5.17, -1.25, 8.15], [-7.08, -2.31, 7.52], [-6.03, 2.66, 7.25], [-9.18, 0.21, 8.35], [-4.12, 0.71, 7.7], [-5.62, -2.9, 9.61], [-3.72, 3.37, 8.48], [-7.43, -3.37, 9.11], [-4.99, 2.04, 8.76], [-1.62, 1.14, 8.84], [-6.26, 0.52, 9.08], [-8.12, -1.78, 9.96], [-3.4, -1.65, 9.74], [-7.48, -4.33, 10.75], [-4.11, 1.36, 10.3], [-2.32, 0.12, 10.9], [-7.71, 0.17, 10.93], [-5.78, -1.04, 11.44], [-3.29, 3.74, 11.37], [-6.74, 1.84, 12.12], [-1.67, 1.82, 12.21], [-3.51, -0.71, 12.82], [-8.57, -0.71, 12.82], [-5.06, -1.82, 13.05], [-2.53, 3.29, 13.05], [-6.6, -2.93, 13.28], [-4.07, 2.18, 13.28], [-5.91, -0.37, 13.96], [-0.86, -0.37, 13.96], [-4.37, -2.51, 14.7], [-1.84, 2.61, 14.7], [-7.59, -3.75, 15.15], [-5.06, 1.36, 15.15], [-3.22, 0.11, 15.6], [-8.28, 0.11, 15.6], [-4.2, 3.09, 16.33], [-6.73, -2.02, 16.33], [-0.99, 0.54, 17.02], [-6.04, 0.54, 17.02], [-2.53, -0.57, 17.25], [-7.59, -0.57, 17.25], [-4.07, -1.68, 17.48], [-9.13, -1.68, 17.48], [-3.38, 0.88, 18.16], [-8.44, 0.88, 18.16], [-4.37, 3.86, 18.9], [-6.9, -1.26, 18.9], [-5.06, -2.5, 19.35], [-2.53, 2.61, 19.35], [-0.69, 1.37, 19.8], [-5.75, 1.37, 19.8], [-9.26, -0.77, 20.53], [-4.2, -0.77, 20.53], [-6.04, -3.32, 21.21], [-3.51, 1.79, 21.21], [-7.59, -4.43, 21.44], [-5.06, 0.68, 21.44], [-1.54, -0.43, 21.67], [-6.6, -0.43, 21.67], [-8.51, -2.98, 22.29], [-5.88, 2.16, 22.37], [-9.38, 0.26, 23.16], [-4.33, -0.13, 23.12], [-2.24, -1.38, 23.5], [-7.84, -1.28, 23.44], [-5.99, -2.06, 24.46], [-2.41, 3.35, 24.17], [-6.84, 0.59, 24.42], [-1.96, 0.6, 24.48], [-3.63, -1.85, 25.38], [-8.33, -2.6, 26.04], [-5.04, -3.23, 25.69], [-2.53, 2.08, 25.61], [-8.9, 0.61, 26.0], [-4.32, 1.83, 24.89], [-5.58, -1.95, 27.04], [-3.13, 3.45, 26.77], [-6.52, 0.88, 26.96], [-2.98, 0.73, 26.94], [-4.98, -0.14, 25.57], [-7.65, -1.76, 42.13], [-7.49, -3.04, 41.3], [-1.17, 2.07, 40.4], [-8.76, -1.76, 39.52], [-7.5, -1.76, 38.64], [-7.5, -3.04, 37.75], [-1.18, 2.07, 36.87], [-8.76, -1.76, 35.98], [-7.5, -1.76, 35.09], [-7.5, -3.04, 34.2], [-1.18, 2.07, 33.31], [-8.77, -1.76, 32.43], [-7.5, -1.74, 31.56], [-7.5, -3.04, 30.76], [-1.09, 2.07, 29.7], [-8.2, -1.75, 29.06], [-7.25, -1.76, 43.15], [-8.65, -1.77, 42.38], [-2.59, 3.35, 42.13], [-2.43, 2.07, 41.3], [-3.7, 2.07, 40.4], [-3.7, 3.35, 39.52], [-2.44, 3.35, 38.64], [-2.44, 2.07, 37.75], [-3.7, 2.07, 36.87], [-3.7, 3.35, 35.98], [-2.44, 3.35, 35.09], [-2.44, 2.07, 34.2], [-3.7, 2.07, 33.31], [-3.71, 3.35, 32.43], [-2.44, 3.31, 31.52], [-2.44, 2.08, 30.54], [-3.79, 2.07, 29.71], [-4.28, 3.36, 29.06], [-2.19, 3.35, 43.15], [-3.59, 3.34, 42.38], [-7.65, -4.32, 42.13], [-2.43, 4.63, 41.3], [-1.17, -0.48, 40.4], [-1.18, 0.79, 39.52], [-7.5, -4.32, 38.64], [-2.44, 4.63, 37.75], [-1.18, -0.48, 36.87], [-1.18, 0.79, 35.98], [-7.5, -4.32, 35.09], [-2.44, 4.63, 34.2], [-1.18, -0.48, 33.31], [-1.18, 0.8, 32.43], [-7.5, -4.34, 31.56], [-2.45, 4.52, 30.65], [-1.18, -0.48, 29.71], [-0.61, 0.78, 29.06], [-7.25, -4.32, 43.15], [-1.06, 0.79, 42.38], [-5.12, 0.8, 42.13], [-4.96, -0.48, 41.3], [-6.23, -0.48, 40.4], [-6.23, 0.79, 39.52], [-4.97, 0.79, 38.64], [-4.97, -0.48, 37.75], [-6.23, -0.48, 36.87], [-6.23, 0.79, 35.98], [-4.97, 0.79, 35.09], [-4.97, -0.48, 34.2], [-6.23, -0.48, 33.31], [-6.24, 0.8, 32.43], [-4.97, 0.78, 31.57], [-4.97, -0.6, 30.66], [-6.24, -0.49, 29.73], [-5.66, 0.77, 29.09], [-4.72, 0.8, 43.15], [-6.12, 0.79, 42.38], [-5.12, 3.35, 42.13], [-4.96, 2.07, 41.3], [-6.23, 2.07, 40.4], [-3.7, -1.76, 39.52], [-4.97, 3.35, 38.64], [-4.97, 2.07, 37.75], [-6.23, 2.07, 36.87], [-3.7, -1.76, 35.98], [-4.97, 3.35, 35.09], [-4.97, 2.07, 34.2], [-6.23, 2.07, 33.31], [-3.71, -1.77, 32.43], [-4.97, 3.38, 31.56], [-4.97, 2.08, 30.75], [-6.15, 2.07, 29.71], [-3.14, -1.75, 29.06], [-4.72, 3.35, 43.15], [-3.59, -1.77, 42.38], [-2.59, 0.8, 42.13], [-2.43, -0.48, 41.3], [-3.7, -0.48, 40.4], [-3.7, 0.79, 39.52], [-2.44, 0.79, 38.64], [-2.44, -0.48, 37.75], [-3.7, -0.48, 36.87], [-3.7, 0.79, 35.98], [-2.44, 0.79, 35.09], [-2.44, -0.48, 34.2], [-3.7, -0.48, 33.31], [-3.7, 0.8, 32.43], [-2.44, 0.83, 31.52], [-2.44, -0.36, 30.66], [-3.7, -0.49, 29.72], [-4.27, 0.78, 29.08], [-2.19, 0.8, 43.15], [-3.59, 0.79, 42.38], [-7.65, 0.8, 42.13], [-7.49, -0.48, 41.3], [-8.76, -0.48, 40.4], [-8.76, 0.79, 39.52], [-7.5, 0.79, 38.64], [-7.5, -0.48, 37.75], [-8.76, -0.48, 36.87], [-8.76, 0.79, 35.98], [-7.5, 0.79, 35.09], [-7.5, -0.48, 34.2], [-8.76, -0.48, 33.31], [-8.77, 0.8, 32.43], [-7.5, 0.83, 31.52], [-7.5, -0.37, 30.66], [-8.77, -0.49, 29.71], [-6.82, -4.33, 29.07], [-7.25, 0.8, 43.15], [-8.65, 0.79, 42.38], [-5.12, -1.76, 42.13], [-4.96, -3.04, 41.3], [-6.23, -3.04, 40.4], [-6.23, -1.76, 39.52], [-4.97, -1.76, 38.64], [-4.97, -3.04, 37.75], [-6.23, -3.04, 36.87], [-6.23, -1.76, 35.98], [-4.97, -1.76, 35.09], [-4.97, -3.04, 34.2], [-6.23, -3.04, 33.31], [-6.24, -1.76, 32.43], [-4.97, -1.8, 31.53], [-4.97, -3.04, 30.54], [-6.33, -3.04, 29.71], [-6.82, -1.75, 29.07], [-4.72, -1.76, 43.15], [-6.12, -1.77, 42.38]], "relaxed_positions_A": [[-5.17, -1.25, 8.15], [-7.08, -2.31, 7.52], [-6.03, 2.66, 7.25], [-9.18, 0.21, 8.35], [-4.12, 0.71, 7.7], [-5.62, -2.9, 9.61], [-3.72, 3.37, 8.48], [-7.43, -3.37, 9.11], [-4.99, 2.04, 8.76], [-1.62, 1.14, 8.84], [-6.26, 0.52, 9.08], [-8.12, -1.78, 9.96], [-3.4, -1.65, 9.74], [-7.48, -4.33, 10.75], [-4.11, 1.36, 10.3], [-2.32, 0.12, 10.9], [-7.71, 0.17, 10.93], [-5.78, -1.04, 11.44], [-3.29, 3.74, 11.37], [-6.74, 1.84, 12.12], [-1.67, 1.82, 12.21], [-3.51, -0.71, 12.82], [-8.57, -0.71, 12.82], [-5.06, -1.82, 13.05], [-2.53, 3.29, 13.05], [-6.6, -2.93, 13.28], [-4.07, 2.18, 13.28], [-5.91, -0.37, 13.96], [-0.86, -0.37, 13.96], [-4.37, -2.51, 14.7], [-1.84, 2.61, 14.7], [-7.59, -3.75, 15.15], [-5.06, 1.36, 15.15], [-3.22, 0.11, 15.6], [-8.28, 0.11, 15.6], [-4.2, 3.09, 16.33], [-6.73, -2.02, 16.33], [-0.99, 0.54, 17.02], [-6.04, 0.54, 17.02], [-2.53, -0.57, 17.25], [-7.59, -0.57, 17.25], [-4.07, -1.68, 17.48], [-9.13, -1.68, 17.48], [-3.38, 0.88, 18.16], [-8.44, 0.88, 18.16], [-4.37, 3.86, 18.9], [-6.9, -1.26, 18.9], [-5.06, -2.5, 19.35], [-2.53, 2.61, 19.35], [-0.69, 1.37, 19.8], [-5.75, 1.37, 19.8], [-9.26, -0.77, 20.53], [-4.2, -0.77, 20.53], [-6.04, -3.32, 21.21], [-3.51, 1.79, 21.21], [-7.59, -4.43, 21.44], [-5.06, 0.68, 21.44], [-1.54, -0.43, 21.67], [-6.6, -0.43, 21.67], [-8.53, -3.03, 22.29], [-5.72, 2.13, 22.51], [-9.49, 0.02, 23.12], [-4.27, -0.01, 23.04], [-1.52, -1.52, 23.85], [-7.72, -1.37, 23.47], [-5.76, -2.14, 24.17], [-1.96, 3.05, 24.48], [-7.03, 0.38, 24.69], [-1.1, 0.36, 25.19], [-3.16, -1.53, 25.21], [-7.74, -2.48, 26.24], [-5.11, -3.18, 25.74], [-1.86, 1.81, 26.23], [-9.27, 0.79, 27.38], [-3.68, 1.55, 25.27], [-5.49, -1.63, 26.85], [-2.74, 3.26, 27.12], [-6.79, 0.8, 27.31], [-4.31, 0.89, 27.39], [-4.87, -0.22, 25.19], [-8.29, -1.64, 41.82], [-8.13, -2.92, 40.99], [-1.81, 2.2, 40.1], [-9.4, -1.64, 39.21], [-8.14, -1.64, 38.33], [-8.14, -2.92, 37.45], [-1.82, 2.2, 36.56], [-9.41, -1.64, 35.67], [-8.14, -1.64, 34.78], [-8.14, -2.92, 33.89], [-1.82, 2.2, 33.01], [-9.41, -1.64, 32.11], [-8.14, -1.63, 31.25], [-8.13, -2.95, 30.42], [-1.73, 2.19, 29.39], [-8.83, -1.6, 28.8], [-7.89, -1.64, 42.84], [-9.29, -1.65, 42.07], [-3.23, 3.48, 41.82], [-3.08, 2.2, 40.99], [-4.34, 2.2, 40.1], [-4.35, 3.47, 39.21], [-3.08, 3.47, 38.33], [-3.08, 2.2, 37.45], [-4.35, 2.2, 36.56], [-4.35, 3.47, 35.67], [-3.08, 3.47, 34.78], [-3.08, 2.2, 33.89], [-4.35, 2.2, 33.01], [-4.34, 3.47, 32.11], [-3.09, 3.46, 31.19], [-3.08, 2.21, 30.23], [-4.43, 2.19, 29.42], [-4.93, 3.48, 28.74], [-2.83, 3.48, 42.84], [-4.24, 3.47, 42.07], [-8.29, -4.19, 41.82], [-3.08, 4.75, 40.99], [-1.81, -0.36, 40.1], [-1.82, 0.92, 39.21], [-8.14, -4.19, 38.33], [-3.08, 4.75, 37.45], [-1.82, -0.36, 36.56], [-1.82, 0.92, 35.67], [-8.14, -4.19, 34.78], [-3.08, 4.75, 33.89], [-1.82, -0.36, 33.01], [-1.82, 0.92, 32.12], [-8.15, -4.22, 31.25], [-3.09, 4.69, 30.31], [-1.84, -0.33, 29.36], [-1.37, 0.95, 28.55], [-7.89, -4.19, 42.84], [-1.71, 0.91, 42.07], [-5.76, 0.92, 41.82], [-5.6, -0.36, 40.99], [-6.87, -0.36, 40.1], [-6.88, 0.92, 39.21], [-5.61, 0.92, 38.33], [-5.61, -0.36, 37.45], [-6.88, -0.36, 36.56], [-6.88, 0.92, 35.67], [-5.61, 0.92, 34.78], [-5.61, -0.36, 33.89], [-6.88, -0.36, 33.01], [-6.88, 0.92, 32.13], [-5.61, 0.89, 31.26], [-5.62, -0.44, 30.34], [-6.89, -0.35, 29.44], [-6.41, 0.89, 28.66], [-5.36, 0.92, 42.84], [-6.77, 0.91, 42.07], [-5.76, 3.48, 41.82], [-5.6, 2.2, 40.99], [-6.87, 2.2, 40.1], [-4.35, -1.64, 39.21], [-5.61, 3.47, 38.33], [-5.61, 2.2, 37.45], [-6.88, 2.2, 36.56], [-4.35, -1.64, 35.67], [-5.61, 3.47, 34.78], [-5.61, 2.2, 33.89], [-6.88, 2.2, 33.01], [-4.35, -1.64, 32.11], [-5.61, 3.49, 31.24], [-5.61, 2.17, 30.43], [-6.79, 2.19, 29.41], [-3.78, -1.63, 28.76], [-5.36, 3.48, 42.84], [-4.24, -1.65, 42.07], [-3.23, 0.92, 41.82], [-3.08, -0.36, 40.99], [-4.34, -0.36, 40.1], [-4.35, 0.92, 39.21], [-3.08, 0.92, 38.33], [-3.08, -0.36, 37.45], [-4.35, -0.36, 36.56], [-4.35, 0.92, 35.67], [-3.08, 0.92, 34.78], [-3.08, -0.36, 33.89], [-4.35, -0.36, 33.01], [-4.35, 0.92, 32.12], [-3.08, 0.96, 31.21], [-3.08, -0.25, 30.34], [-4.35, -0.36, 29.44], [-4.78, 0.9, 28.66], [-2.83, 0.92, 42.84], [-4.24, 0.91, 42.07], [-8.29, 0.92, 41.82], [-8.13, -0.36, 40.99], [-9.4, -0.36, 40.1], [-9.4, 0.92, 39.21], [-8.14, 0.92, 38.33], [-8.14, -0.36, 37.45], [-9.41, -0.36, 36.56], [-9.41, 0.92, 35.67], [-8.14, 0.92, 34.78], [-8.14, -0.36, 33.89], [-9.41, -0.36, 33.01], [-9.41, 0.92, 32.12], [-8.14, 0.96, 31.23], [-8.14, -0.25, 30.37], [-9.41, -0.34, 29.44], [-7.31, -4.21, 28.6], [-7.89, 0.92, 42.84], [-9.29, 0.91, 42.07], [-5.76, -1.64, 41.82], [-5.6, -2.92, 40.99], [-6.87, -2.92, 40.1], [-6.88, -1.64, 39.21], [-5.61, -1.64, 38.33], [-5.61, -2.92, 37.45], [-6.88, -2.92, 36.56], [-6.88, -1.64, 35.67], [-5.61, -1.64, 34.78], [-5.61, -2.92, 33.89], [-6.88, -2.92, 33.01], [-6.88, -1.64, 32.12], [-5.62, -1.67, 31.21], [-5.61, -2.91, 30.24], [-6.96, -2.91, 29.4], [-7.45, -1.61, 28.76], [-5.36, -1.64, 42.84], [-6.77, -1.65, 42.07]], "largest_force_eV_per_A": 0.187}, "notes_on_the_results": {"warnings": ["CaPdF₆'s bare levels, and so the dipole, are those of its partly filled plane, and may be far from a real surface's. So may the line-up, where the crystals hardly bond.", "Alone, the slab of C has states deep in its gap, as a face that isn't fully reconstructed does. Its bare levels, the dipole and the work may therefore be far from a real surface's, and so may the line-up where the crystals hardly bond.", "The joined cell has rearranged, moving an atom of Ca in CaPdF₆ by 2.6 Å, and another search could end elsewhere.", "The crystals have begun to react or mix, and the values include that. These atoms have lost at least half of their shortest bonds to their own crystal, and are bonded to the other: 2 F of CaPdF₆ (from Pd to C).", "Alone, the slab of CaPdF₆ has rearranged, moving an atom of F by 1.4 Å. Its bare levels are that slab's, and the work is measured against it."]}, "run_times": ["structure search with the learned potential PET-MAD and D3 (224 atoms): 1,080 s on 16 vCPUs (AMD EPYC).", "r²SCAN+rVV10 potentials and edges of a bulk crystal in our DFT code, 2 runs (2 to 8 atoms): 7 to 11 s each on 16 vCPUs (AMD EPYC, Intel Xeon).", "HSE06 band edges of a bulk crystal in our DFT code, 2 runs (2 to 8 atoms): 4 to 24 s each on 16 vCPUs (AMD EPYC).", "r²SCAN+rVV10 relaxation of a slab in our DFT code, 5 runs (80 to 224 atoms): 84 to 3,316 s each on 16 vCPUs (AMD EPYC, Intel Xeon).", "r²SCAN+rVV10 single point of a slab in our DFT code, 3 runs (80 to 224 atoms): 40 to 285 s each on 16 vCPUs (AMD EPYC)."]}